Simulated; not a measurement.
{"material": "Fm-3m Co₂MnSi(111) on Cmcm AgCuS(100)", "family": "metals on semiconductors and insulators", "design": {"substrate": "AgCuS", "film": "Co2MnSi", "fit": 1}, "method": "One abrupt interface between two stoichiometric slabs in vacuum, at 0 K, with the film strained to the substrate. Each crystal was relaxed beforehand in r²SCAN+rVV10 in VASP. The learned potential PET-MAD ranked its faces and endings, and with D3 chose the arrangement, and but for a ferromagnet set the film's thinning and inner displacements and each slab's far face, which DFT holds as they are. r²SCAN+rVV10 in our DFT code (PAW, 480 eV, dipole correction) relaxed up to 6 Å on each side of the interface, and the same atoms of each slab alone, for up to three pairs of endings. The values are those of the pair with the highest work of separation less what its two cuts cost in the potential. Band edges are those of the unstrained bulk crystals in HSE06, plus any spin–orbit shift from r²SCAN in VASP, lined up by the atoms' potentials in each slab's middle, and followed to the interface along any field there.", "check_against_measurements": {"summary": "The barriers were compared with published measurements on 249 pairs, whatever face was measured and with a pair's two barriers related by its measured gap, and were 0.45 eV off for electrons and 0.53 for holes (root mean square), with the largest misses on wide gaps. Their differences between two substrates under one metal beat predicting none, though for electrons only narrowly without the gaps of over 5 eV, but those between two metals on one substrate didn't: they were 0.44 eV off against 0.38, though 70% of those measured at 0.2 eV or more had the right sign. The works were compared with those of 62 pairs, mostly from liquid drops on ceramics or glass and then raised by 28% (the median by which the solid metals' calculated surface energies exceed their liquids' measured surface tensions), and were 0.76 J/m² too high on average, most of all on nitrides, SiC and diamond, and their differences were worse than predicting none (1.04 against 0.54 J/m²). The dipole is unchecked. Where two metals' barriers were calculated to differ by 0.65 eV or more, the measured difference was typically a third of that, so a ranking of metals is the calculation's, and may not hold in real contacts. The 25 electron barriers that were calculated at 0.6 eV or less, with 1.5 eV or more for holes, were 0.5 eV too low on average. About a fifth of the library was added after this comparison: most of its magnets, ordered alloys and semimetals, every crystal of over 24 atoms, and those with Pr, Nd or a noble gas. Eleven electron barriers with those metals, seven of them Cr's, were then 0.77 eV off, or 0.43 without Cr on BN, which was 2.2 eV too low. Three more were stopped unfinished.", "properties": {"electron barrier": {"bar": "missed, with an error in a change of substrate of 0.63 eV, against a bar of 0.40 and 1.31 for predicting no change", "least_change_taken_as_resolved": "0.65 eV"}, "hole barrier": {"bar": "missed, with an error in a change of substrate of 0.80 eV, against a bar of 0.40 and 1.71 for predicting no change", "least_change_taken_as_resolved": "0.8 eV"}}, "failed": {"a barrier's change between two metals on one substrate": "an error of 0.44 eV, against a bar of 0.40 and 0.38 for predicting no change", "work of separation": "an error in a change of 1.04 J/m², against a bar of 0.45 and 0.54 for predicting no change"}}, "warnings": ["Nothing tests whether the two crystals would react, or whether this interface could be grown. Other faces, endings or oxygen contents can give very different values."], "caution": "Some of these results are doubtful; see the notes after them.", "substrate": {"formula": "AgCuS", "space_group": "Cmcm", "lattice_lengths_A": [3.934, 6.718, 8.112], "face": "(100)", "cells_in_the_ending": 1, "outer_planes_before_relaxing": "Ag₂Cu₂S₂, Ag₂Cu₂S₂ at 2.0 Å", "hse06_gap_eV": 1.13, "spin_orbit_coupling_included": true, "bare_ionisation_energy_eV": 5.39, "bare_electron_affinity_eV": 4.26}, "film": {"formula": "Co2MnSi", "space_group": "Fm-3m", "lattice_lengths_A": [5.573, 5.573, 5.573], "face": "(111)", "cells_in_the_ending": 1, "outer_planes_before_relaxing": "Co, Mn at 0.8 Å, Co at 1.6 Å, Si at 2.4 Å", "bare_work_function_eV": 3.98}, "fit": "4 cells of Co₂MnSi(111) on 1 of AgCuS(100), with [1-21] along [010], in 54.5 Å² and 136 atoms; the film is strained by +2.9% and −1.6% in the plane and −0.8% along its normal", "values": {"electron_barrier_eV": 0.57, "hole_barrier_eV": 0.56, "work_of_separation_J_per_m2": 2.64, "shortest_distance_across_A": 2.25, "interface_dipole_eV": -0.85}, "standard_errors": {"work_of_separation_J_per_m2": 0.18, "electron_barrier_eV": 0.2, "hole_barrier_eV": 0.2, "interface_dipole_eV": 0.11, "shortest_distance_across_A": 0.02}, "definitions": {"electron_barrier_eV": "The substrate's conduction edge less the Fermi level.", "hole_barrier_eV": "The Fermi level less the substrate's valence edge.", "work_of_separation_J_per_m2": "The energy to part the interface into two relaxed slabs, with the film still strained.", "shortest_distance_across_A": "The shortest distance between an atom of the substrate and one of the film.", "interface_dipole_eV": "How far joining raises the film's levels against the substrate's, from where a common vacuum level puts them.", "standard_errors": "Rough allowances for tied endings, a field in a slab or charge in r²SCAN's bands. They aren't statistical, and leave out the method's own error."}, "search": ["the learned potential PET-MAD, with D3's dispersion, relaxed 30 placings of 3 pairs of endings, and has a work of separation of 2.87 J/m² for this one", "AgCuS ends, before relaxing and in one cell of its face, in Ag₂Cu₂S₂, Ag₂Cu₂S₂ at 2.0 Å", "Co₂MnSi ends, before relaxing and in one cell of its face, in Co, Mn at 0.8 Å, Co at 1.6 Å, Si at 2.4 Å", "the potential has no spin, and was given Ni in place of Co", "in the search, ferromagnetic Co₂MnSi kept its bulk's structure throughout"], "other_endings": ["in the same DFT with Co₂MnSi ending in Mn, Co at 0.8 Å, Si at 1.6 Å, Co at 2.4 Å, which ranks 0.32 J/m² behind: electron barrier 0.51 eV, hole barrier 0.62 eV, dipole −0.62 eV and work of separation 2.29 J/m²", "in the same DFT with Co₂MnSi ending in Si, Co at 0.8 Å, Mn at 1.6 Å, Co at 2.4 Å, which ranks 1.07 J/m² behind: electron barrier 0.50 eV, hole barrier 0.63 eV, dipole +0.47 eV and work of separation 1.58 J/m²", "another pair of endings ties with the first, in this ranking or in the potential's alone, so its values could have come first"], "bonding": "shortest distance across 2.25 Å (Co–S, the film's atom first); contacts within 1.17 times their covalent radii and 0.7 Å of both atoms' shortest: Co–S 5.5 per nm² at 2.25–2.35 Å, Mn–S 3.7 per nm² at 2.32–2.35 Å, Co–Cu 14.7 per nm² at 2.36–2.55 Å, Co–Ag 12.8 per nm² at 2.57–2.93 Å, Mn–Ag 7.3 per nm² at 2.67–3.03 Å, Mn–Cu 9.2 per nm² at 2.67–2.92 Å", "structure": {"cell_A": [[6.718, 0.0, 0.0], [0.0, 8.112, 0.0], [0.0, 0.0, 48.0]], "symbols": "Ag Ag Cu Cu S S Ag Ag Cu Cu S S Ag Ag Cu Cu S S Ag Ag Cu Cu S S Ag Ag Cu Cu S S Ag Ag Cu Cu S S Ag Ag Cu Cu S S Ag Ag Cu Cu S S Ag Ag Cu Cu S S Ag Ag Cu Cu S S Ag Ag Cu Cu S S Ag Ag Cu Cu S S Si Co Mn Co Si Co Mn Co Si Co Mn Co Si Co Mn Co Si Co Mn Co Si Co Mn Co Si Co Mn Co Si Co Mn Co Si Co Mn Co Si Co Mn Co Si Co Mn Co Si Co Mn Co Si Co Mn Co Si Co Mn Co Si Co Mn Co Si Co Mn Co", "substrate_atoms": 72, "positions_from_the_learned_potential_A": [[3.38, 4.06, 7.04], [3.35, 8.11, 7.07], [0.24, 6.07, 7.47], [6.48, 2.03, 7.48], [2.16, 6.08, 6.51], [4.56, 2.02, 6.52], [6.67, 4.05, 9.14], [0.05, 8.1, 9.12], [2.53, 6.08, 8.72], [4.18, 2.03, 8.73], [5.28, 6.11, 8.84], [1.44, 2.05, 8.85], [3.36, 4.06, 10.67], [3.37, 8.11, 10.64], [6.36, 6.09, 10.84], [0.34, 2.03, 10.84], [1.97, 6.09, 10.87], [4.74, 2.03, 10.87], [0.0, 4.06, 12.81], [0.0, 0.0, 12.81], [3.08, 6.08, 12.81], [3.64, 2.03, 12.81], [5.36, 6.08, 12.81], [1.36, 2.03, 12.81], [3.36, 4.06, 14.78], [3.36, 0.0, 14.78], [6.44, 6.08, 14.78], [0.28, 2.03, 14.78], [2.0, 6.08, 14.78], [4.72, 2.03, 14.78], [0.0, 4.06, 16.74], [0.0, 0.0, 16.74], [3.08, 6.08, 16.74], [3.64, 2.03, 16.74], [5.36, 6.08, 16.74], [1.36, 2.03, 16.74], [3.36, 4.06, 18.71], [3.36, 0.0, 18.71], [6.44, 6.08, 18.71], [0.28, 2.03, 18.71], [2.0, 6.08, 18.71], [4.72, 2.03, 18.71], [0.0, 4.06, 20.68], [0.0, 0.0, 20.68], [3.08, 6.08, 20.68], [3.64, 2.03, 20.68], [5.36, 6.08, 20.68], [1.36, 2.03, 20.68], [3.36, 4.06, 22.64], [3.36, 0.0, 22.64], [6.44, 6.08, 22.64], [0.28, 2.03, 22.64], [2.0, 6.08, 22.64], [4.72, 2.03, 22.64], [6.53, 4.03, 24.77], [0.35, 7.96, 24.62], [3.06, 6.09, 24.61], [3.56, 2.09, 24.54], [5.33, 6.17, 24.62], [1.35, 2.12, 24.61], [3.6, 4.01, 26.58], [2.98, 0.1, 26.35], [6.36, 6.08, 26.69], [0.54, 1.55, 26.69], [1.97, 5.85, 26.54], [4.89, 1.85, 26.3], [6.16, 3.71, 27.76], [1.17, 7.52, 28.39], [4.4, 5.4, 28.71], [4.47, 1.52, 28.61], [5.16, 7.4, 28.19], [1.78, 2.39, 28.45], [0.05, 1.45, 41.49], [1.17, 7.54, 40.69], [5.65, 7.54, 39.89], [0.05, 1.45, 39.09], [1.17, 7.54, 38.29], [5.65, 7.54, 37.49], [0.05, 1.45, 36.7], [1.17, 7.54, 35.9], [5.65, 7.54, 35.1], [0.05, 1.45, 34.3], [1.17, 7.54, 33.5], [5.65, 7.54, 32.7], [0.05, 1.45, 31.91], [1.17, 7.54, 31.11], [5.65, 7.54, 30.31], [0.05, 1.45, 29.51], [0.05, 5.51, 41.49], [1.17, 3.48, 40.69], [5.65, 3.48, 39.89], [0.05, 5.51, 39.09], [1.17, 3.48, 38.29], [5.65, 3.48, 37.49], [0.05, 5.51, 36.7], [1.17, 3.48, 35.9], [5.65, 3.48, 35.1], [0.05, 5.51, 34.3], [1.17, 3.48, 33.5], [5.65, 3.48, 32.7], [0.05, 5.51, 31.91], [1.17, 3.48, 31.11], [5.65, 3.48, 30.31], [0.05, 5.51, 29.51], [3.41, 3.48, 41.49], [4.53, 1.45, 40.69], [2.29, 1.45, 39.89], [3.41, 3.48, 39.09], [4.53, 1.45, 38.29], [2.29, 1.45, 37.49], [3.41, 3.48, 36.7], [4.53, 1.45, 35.9], [2.29, 1.45, 35.1], [3.41, 3.48, 34.3], [4.53, 1.45, 33.5], [2.29, 1.45, 32.7], [3.41, 3.48, 31.91], [4.53, 1.45, 31.11], [2.29, 1.45, 30.31], [3.41, 3.48, 29.51], [3.41, 7.54, 41.49], [4.53, 5.51, 40.69], [2.29, 5.51, 39.89], [3.41, 7.54, 39.09], [4.53, 5.51, 38.29], [2.29, 5.51, 37.49], [3.41, 7.54, 36.7], [4.53, 5.51, 35.9], [2.29, 5.51, 35.1], [3.41, 7.54, 34.3], [4.53, 5.51, 33.5], [2.29, 5.51, 32.7], [3.41, 7.54, 31.91], [4.53, 5.51, 31.11], [2.29, 5.51, 30.31], [3.41, 7.54, 29.51]], "relaxed_positions_A": [[3.38, 4.06, 7.04], [3.35, 8.11, 7.07], [0.24, 6.07, 7.47], [6.48, 2.03, 7.48], [2.16, 6.08, 6.51], [4.56, 2.02, 6.52], [6.67, 4.05, 9.14], [0.05, 8.1, 9.12], [2.53, 6.08, 8.72], [4.18, 2.03, 8.73], [5.28, 6.11, 8.84], [1.44, 2.05, 8.85], [3.36, 4.06, 10.67], [3.37, 8.11, 10.64], [6.36, 6.09, 10.84], [0.34, 2.03, 10.84], [1.97, 6.09, 10.87], [4.74, 2.03, 10.87], [0.0, 4.06, 12.81], [0.0, 0.0, 12.81], [3.08, 6.08, 12.81], [3.64, 2.03, 12.81], [5.36, 6.08, 12.81], [1.36, 2.03, 12.81], [3.36, 4.06, 14.78], [3.36, 0.0, 14.78], [6.44, 6.08, 14.78], [0.28, 2.03, 14.78], [2.0, 6.08, 14.78], [4.72, 2.03, 14.78], [0.0, 4.06, 16.74], [0.0, 0.0, 16.74], [3.08, 6.08, 16.74], [3.64, 2.03, 16.74], [5.36, 6.08, 16.74], [1.36, 2.03, 16.74], [3.36, 4.06, 18.71], [3.36, 0.0, 18.71], [6.44, 6.08, 18.71], [0.28, 2.03, 18.71], [2.0, 6.08, 18.71], [4.72, 2.03, 18.71], [0.0, 4.06, 20.68], [0.0, 0.0, 20.68], [3.08, 6.08, 20.68], [3.64, 2.03, 20.68], [5.36, 6.08, 20.68], [1.36, 2.03, 20.68], [3.36, 4.06, 22.64], [3.36, 0.0, 22.64], [6.44, 6.08, 22.64], [0.28, 2.03, 22.64], [2.0, 6.08, 22.64], [4.72, 2.03, 22.64], [6.47, 3.99, 24.83], [0.37, 7.98, 24.55], [3.08, 6.13, 24.63], [3.61, 2.14, 24.59], [5.36, 6.17, 24.62], [1.38, 2.15, 24.57], [3.56, 4.08, 26.75], [3.0, 0.13, 26.42], [6.41, 6.1, 26.69], [0.44, 1.66, 26.57], [1.96, 5.94, 26.56], [4.86, 1.91, 26.41], [6.17, 3.74, 27.92], [1.24, 7.57, 28.56], [4.42, 5.43, 28.88], [4.53, 1.58, 28.74], [5.22, 7.38, 28.22], [1.78, 2.2, 28.33], [0.14, 1.55, 41.68], [1.26, 7.63, 40.89], [5.74, 7.63, 40.09], [0.14, 1.55, 39.29], [1.26, 7.63, 38.49], [5.74, 7.63, 37.69], [0.14, 1.55, 36.89], [1.26, 7.63, 36.09], [5.74, 7.63, 35.3], [0.13, 1.54, 34.48], [1.24, 7.63, 33.69], [5.71, 7.63, 32.88], [0.1, 1.55, 32.08], [1.23, 7.62, 31.29], [5.73, 7.66, 30.47], [0.1, 1.67, 29.73], [0.14, 5.6, 41.68], [1.26, 3.57, 40.89], [5.74, 3.57, 40.09], [0.14, 5.6, 39.29], [1.26, 3.57, 38.49], [5.74, 3.57, 37.69], [0.14, 5.6, 36.89], [1.26, 3.57, 36.09], [5.74, 3.57, 35.3], [0.13, 5.61, 34.48], [1.23, 3.57, 33.69], [5.68, 3.57, 32.91], [0.1, 5.6, 32.07], [1.18, 3.57, 31.3], [5.59, 3.6, 30.52], [0.02, 5.55, 29.72], [3.5, 3.57, 41.68], [4.62, 1.55, 40.89], [2.38, 1.55, 40.09], [3.5, 3.57, 39.29], [4.62, 1.55, 38.49], [2.38, 1.55, 37.69], [3.5, 3.57, 36.89], [4.62, 1.55, 36.09], [2.38, 1.55, 35.3], [3.49, 3.57, 34.48], [4.6, 1.55, 33.68], [2.34, 1.54, 32.9], [3.43, 3.57, 32.04], [4.57, 1.54, 31.27], [2.32, 1.51, 30.51], [3.26, 3.51, 29.6], [3.5, 7.63, 41.68], [4.62, 5.6, 40.89], [2.38, 5.6, 40.09], [3.5, 7.63, 39.29], [4.62, 5.6, 38.49], [2.38, 5.6, 37.69], [3.5, 7.63, 36.89], [4.62, 5.6, 36.09], [2.38, 5.6, 35.3], [3.5, 7.63, 34.49], [4.6, 5.6, 33.7], [2.34, 5.6, 32.92], [3.47, 7.64, 32.1], [4.57, 5.64, 31.34], [2.31, 5.59, 30.51], [3.5, 7.6, 29.78]], "largest_force_eV_per_A": 0.068}, "notes_on_the_results": {"known_limit": "The crystals have begun to react or mix, which the values include, where atoms have lost at least half of their shortest bonds to their own crystal and are bonded to the other: 1 Cu of AgCuS (from S to Co). Against measurements of liquid metals on crystals with a gap, this method's works of separation did worse than predicting no change. They are those of ideal, clean faces, and can be many times the measured ones, above all on diamond, SiC and nitrides. Where a line on other endings gives only their values, their warnings weren't printed. Such an ending may have a field, charge in its bands, next to no gap or rearranged atoms, as about half of those in a test of junctions did.", "warnings": ["The Fermi level has reached r²SCAN's own valence band, whose carriers hold it back, so the barriers are less sure. The edges are read just behind the relaxed atoms.", "The interface has rearranged, moving an atom of Cu in AgCuS by 1.5 Å. The work includes that, and another search could end elsewhere."]}, "run_times": ["structure search with the learned potential PET-MAD and D3 (136 atoms): 351 s on 16 vCPUs (AMD EPYC).", "r²SCAN+rVV10 potentials and edges of a bulk crystal in our DFT code (6 atoms): 9 s on 16 vCPUs (AMD EPYC).", "HSE06 band edges of a bulk crystal in our DFT code (6 atoms): 13 s on 16 vCPUs (AMD EPYC).", "r²SCAN+rVV10 relaxation of a slab in our DFT code, 10 runs (64 to 136 atoms): 109 to 4,301 s each on 16 vCPUs (AMD EPYC, Intel Xeon).", "r²SCAN+rVV10 single point of a slab in our DFT code, 3 runs (136 atoms): 580 to 2,005 s each on 60 vCPUs (AMD EPYC).", "r²SCAN+rVV10 single point of a slab in our DFT code, 4 runs (64 to 72 atoms): 107 to 352 s each on 16 vCPUs (AMD EPYC, Intel Xeon)."]}